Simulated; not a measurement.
{"material": "P2₁2₁2₁ As₂O₅(101) on R-3c Al₂O₃(0001)", "family": "junctions of semiconductors and insulators", "design": {"substrate": "Al2O3", "film": "As2O5", "fit": 1}, "method": "One abrupt interface between two stoichiometric slabs in vacuum, at 0 K, with the film strained to the substrate. Indices are on the axes of each space group's standard setting. Each crystal was relaxed beforehand in r²SCAN+rVV10 in VASP. The learned potential PET-MAD ranked its faces and endings, and with D3 chose the arrangement, and but for magnetic metals and some other magnets set the film's thinning and inner displacements and each slab's far face, which DFT holds as they are. r²SCAN+rVV10 in our DFT code (PAW, 480 eV, dipole correction) relaxed up to 6 Å on each side of the interface, and the same atoms of each slab alone, for up to three pairs of endings. The values are those of the pair with the highest work of separation less the cost of its two cuts, which is the potential's less what the bare slabs gain in DFT. Band edges are those of the unstrained bulk crystals in HSE06, plus any spin–orbit shift from r²SCAN in VASP, lined up by the atoms' potentials in each slab's middle, and followed to the interface along any field there.", "check_against_measurements": {"summary": "The valence offsets were compared with published measurements on 103 pairs, whatever face was measured, and the conduction offsets on 40, many of them derived from measured gaps. They were 0.91 and 0.93 eV off (root mean square). Half of the valence offsets were within 0.38 eV, but 19 missed by over 1 eV, and the worst by 3.9 eV. Sorted afterwards, those with a face that is said to be made neutral by a partly filled plane, or with a warning of a field, did no better than predicting no change, and those with a gap of over 6 eV were about 1.2 eV off. The work and the dipole are unchecked. About a fifth of the library was added after this comparison: most of its magnets, ordered alloys and semimetals, every crystal of over 24 atoms, and those with Pr, Nd or a noble gas.", "properties": {"valence offset": {"bar": "missed, with a mean error in a change of 0.92 eV, against a bar of 0.35 and 1.76 for predicting no change", "least_change_taken_as_resolved": "0.95 eV"}, "conduction offset": {"bar": "missed, with a mean error in a change of 0.70 eV, against a bar of 0.35 and 1.42 for predicting no change", "least_change_taken_as_resolved": "0.95 eV"}}}, "known_limit": "Our DFT code often warns that a k-mesh, which is shifted off Γ, lacks the crystal's symmetry. For 107 bulk crystals with that warning, the HSE06 gaps were within 0.1 eV of VASP's. Its effect on the slabs is untested.", "warnings": ["Only those faces of As₂O₅ that have small cells were tried, so it may have one of lower energy.", "Nothing tests how far the two crystals would react in time, or whether this interface could be grown. Other faces, endings or oxygen contents can give very different values."], "caution": "Some of these results are doubtful; see the notes after them.", "substrate": {"formula": "Al2O3", "space_group": "R-3c", "lattice_lengths_A": [4.749, 4.749, 12.952], "face": "(0001)", "cells_in_the_ending": 1, "outer_planes_before_relaxing": "Al, O₃ at 0.8 Å, Al at 1.7 Å, Al at 2.2 Å", "on_the_relaxed_bare_face": "each element's outermost atom lies at a depth of 0.0 Å for Al and 0.2 Å for O", "hse06_gap_eV": 8.2, "r2scan_rvv10_gap_without_spin_orbit_coupling_eV": 7.18, "spin_orbit_coupling_included": false, "bare_ionisation_energy_eV": 7.6, "bare_electron_affinity_eV": -0.6}, "film": {"formula": "As2O5", "space_group": "P2_12_12_1", "lattice_lengths_A": [4.635, 8.477, 8.655], "face": "(101)", "cells_in_the_ending": 1, "outer_planes_before_relaxing": "As, O₃ at 0.6 Å, AsO₄ at 1.2 Å, AsO₂ at 1.5 Å (the cut goes through a plane of As₂, and leaves it partly filled, with As)", "on_the_relaxed_bare_face": "each element's outermost atom lies at a depth of 0.0 Å for As and 0.4 Å for O", "note": "The lattice lengths are the unstrained crystal's, and the bare levels the strained film's.", "hse06_gap_eV": 3.79, "r2scan_rvv10_gap_without_spin_orbit_coupling_eV": 2.52, "spin_orbit_coupling_included": true, "bare_ionisation_energy_eV": 9.01, "bare_electron_affinity_eV": 5.22}, "fit": "1 cell of As₂O₅(101) on 4 of Al₂O₃(0001), with [010] along [10-10], in 78.1 Å² and 300 atoms; the film is strained by −3.0% and −3.3% in the plane and +2.5% along its normal", "values": {"valence_offset_eV": -0.6, "conduction_offset_eV": -5.01, "work_of_separation_J_per_m2": 1.62, "shortest_distance_across_A": 1.75, "interface_dipole_eV": 0.81, "alignment": "staggered (type II), with the lower conduction edge in As₂O₅ and the higher valence edge in Al₂O₃"}, "standard_errors": {}, "definitions": {"valence_offset_eV": "The film's valence edge less the substrate's.", "conduction_offset_eV": "The film's conduction edge less the substrate's.", "work_of_separation_J_per_m2": "The energy to part the interface into two relaxed slabs, with the film still strained.", "shortest_distance_across_A": "The shortest distance between an atom of the substrate and one of the film.", "interface_dipole_eV": "How far joining raises the film's levels against the substrate's, from where a common vacuum level puts them."}, "search": ["the learned potential PET-MAD, with D3's dispersion, relaxed 32 placings, and has a work of separation of 1.72 J/m² for this one", "Al₂O₃ ends, before relaxing and in one cell of its face, in Al, O₃ at 0.8 Å, Al at 1.7 Å, Al at 2.2 Å", "As₂O₅ ends, before relaxing and in one cell of its face, in As, O₃ at 0.6 Å, AsO₄ at 1.2 Å, AsO₂ at 1.5 Å (the cut goes through a plane of As₂, and leaves it partly filled, with As)", "As₂O₅ is chiral, and the search may have laid it in either hand"], "other_endings": [], "bonding": "shortest distance across 1.75 Å (As–O, the film's atom first); contacts within 1.17 times their covalent radii and 0.7 Å of both atoms' shortest: As–O 3.8 per nm² at 1.75–1.87 Å, O–Al 6.4 per nm² at 1.79–2.06 Å", "structure": {"cell_A": [[0.0, 8.226, 0.0], [-9.498, 0.0, 0.0], [0.0, 0.0, 51.2]], "symbols": "Al O O O Al Al O O O Al Al O O O Al Al O O O Al Al O O O Al Al O O O Al Al O O O Al Al O O O Al Al O O O Al Al O O O Al Al O O O Al Al O O O Al Al O O O Al Al O O O Al Al O O O Al Al O O O Al Al O O O Al Al O O O Al Al O O O Al Al O O O Al Al O O O Al Al O O O Al Al O O O Al Al O O O Al Al O O O Al Al O O O Al Al O O O Al Al O O O Al Al O O O Al Al O O O Al Al O O O Al Al O O O Al As O O O O O As O O O O As O As As O As O O O O As O O O O O As As O O O O O As O O O O As O As As O As O O O O As O O O O O As As O O O O O As O O O O As O As As O As O O O O As O O O O O As As O O O O O As O O O O As O As As O As O O O O As O O O O O As As O O O O O As O O O O As O As As O As O O O O As O O O O O As", "substrate_atoms": 160, "positions_from_the_learned_potential_A": [[-4.75, 2.74, 6.69], [-3.95, 1.27, 6.88], [-3.87, 4.17, 6.88], [-1.68, 2.78, 6.88], [-2.37, 1.37, 7.77], [-7.12, 4.11, 8.03], [-3.11, 0.09, 9.03], [-0.9, 1.37, 9.03], [-3.11, 2.65, 9.03], [-4.75, 2.74, 9.9], [-2.37, 1.37, 10.36], [-4.02, 4.0, 11.21], [-6.2, 2.74, 11.21], [-4.02, 1.48, 11.21], [-2.37, 4.11, 12.04], [-4.75, 2.74, 12.53], [-3.1, 2.85, 13.37], [-5.67, 4.11, 13.37], [-0.73, 1.26, 13.37], [-2.37, 1.37, 14.2], [-4.75, 0.0, 14.69], [-1.65, 2.63, 15.52], [-3.83, 1.37, 15.52], [-1.65, 0.11, 15.52], [-4.75, 2.74, 16.36], [-2.37, 1.37, 16.84], [-5.48, 1.48, 17.68], [-3.29, 2.74, 17.68], [-5.48, 4.0, 17.68], [-2.38, 4.12, 18.53], [-4.79, 2.76, 19.02], [-4.03, 1.25, 19.84], [-3.8, 4.06, 19.86], [-1.64, 2.8, 19.88], [-2.42, 1.33, 20.55], [-4.85, 8.19, 21.14], [-2.85, 0.08, 22.11], [-0.78, 1.55, 22.42], [-3.11, 2.54, 22.14], [-4.92, 2.78, 22.61], [-7.12, 6.86, 6.69], [-6.32, 5.38, 6.88], [-6.25, 0.06, 6.88], [-4.05, 6.89, 6.88], [-4.75, 5.48, 7.77], [-9.5, 8.23, 8.03], [-5.49, 4.2, 9.03], [-3.27, 5.48, 9.03], [-5.49, 6.76, 9.03], [-7.12, 6.85, 9.9], [-4.75, 5.48, 10.36], [-6.4, 8.11, 11.21], [-8.58, 6.85, 11.21], [-6.4, 5.6, 11.21], [-4.75, 8.23, 12.04], [-7.12, 6.85, 12.53], [-5.48, 6.97, 13.37], [-8.04, 8.23, 13.37], [-3.1, 5.37, 13.37], [-4.75, 5.48, 14.2], [-7.12, 4.11, 14.69], [-4.02, 6.74, 15.52], [-6.2, 5.48, 15.52], [-4.02, 4.22, 15.52], [-7.12, 6.85, 16.36], [-4.75, 5.48, 16.84], [-7.85, 5.6, 17.68], [-5.67, 6.85, 17.68], [-7.85, 8.11, 17.68], [-4.77, 8.22, 18.53], [-7.12, 6.85, 19.03], [-6.35, 5.4, 19.82], [-6.21, 0.01, 19.84], [-3.99, 6.97, 19.94], [-4.74, 5.49, 20.91], [-7.11, 4.14, 21.1], [-5.5, 4.19, 21.85], [-3.23, 5.36, 21.98], [-5.49, 6.85, 22.13], [-7.22, 6.83, 22.66], [-9.5, 2.74, 6.69], [-8.69, 1.27, 6.88], [-8.62, 4.17, 6.88], [-6.43, 2.78, 6.88], [-7.12, 1.37, 7.77], [-2.37, 4.11, 8.03], [-7.86, 0.09, 9.03], [-5.65, 1.37, 9.03], [-7.86, 2.65, 9.03], [-9.5, 2.74, 9.9], [-7.12, 1.37, 10.36], [-8.77, 4.0, 11.21], [-1.45, 2.74, 11.21], [-8.77, 1.48, 11.21], [-7.12, 4.11, 12.04], [-9.5, 2.74, 12.53], [-7.85, 2.85, 13.37], [-0.92, 4.11, 13.37], [-5.48, 1.26, 13.37], [-7.12, 1.37, 14.2], [-9.5, 0.0, 14.69], [-6.4, 2.63, 15.52], [-8.58, 1.37, 15.52], [-6.4, 0.11, 15.52], [-0.0, 2.74, 16.36], [-7.12, 1.37, 16.84], [-0.73, 1.48, 17.68], [-8.04, 2.74, 17.68], [-0.73, 4.0, 17.68], [-7.13, 4.12, 18.54], [-9.47, 2.76, 19.03], [-8.79, 1.29, 19.91], [-8.58, 4.14, 19.82], [-6.43, 2.83, 19.82], [-7.14, 1.41, 20.94], [-9.42, 0.02, 21.14], [-7.89, 0.09, 22.0], [-5.57, 1.34, 21.95], [-7.82, 2.75, 22.02], [-9.23, 3.21, 22.94], [-2.37, 6.86, 6.69], [-1.57, 5.38, 6.88], [-1.5, 0.06, 6.88], [-8.8, 6.89, 6.88], [-9.5, 5.48, 7.77], [-4.75, 8.23, 8.03], [-0.74, 4.2, 9.03], [-8.02, 5.48, 9.03], [-0.74, 6.76, 9.03], [-2.37, 6.85, 9.9], [-0.0, 5.48, 10.36], [-1.65, 8.11, 11.21], [-3.83, 6.85, 11.21], [-1.65, 5.6, 11.21], [-0.0, 8.23, 12.04], [-2.37, 6.85, 12.53], [-0.73, 6.97, 13.37], [-3.29, 8.23, 13.37], [-7.85, 5.37, 13.37], [-0.0, 5.48, 14.2], [-2.37, 4.11, 14.69], [-8.77, 6.74, 15.52], [-1.45, 5.48, 15.52], [-8.77, 4.22, 15.52], [-2.37, 6.85, 16.36], [-9.5, 5.48, 16.84], [-3.1, 5.6, 17.68], [-0.92, 6.85, 17.68], [-3.1, 8.11, 17.68], [-9.48, 8.22, 18.53], [-2.36, 6.83, 19.03], [-1.62, 5.35, 19.82], [-1.45, 0.04, 19.82], [-8.77, 6.98, 19.8], [-9.46, 5.5, 20.83], [-2.33, 4.08, 21.12], [-0.78, 4.23, 21.98], [-7.98, 5.44, 21.94], [-0.7, 6.86, 21.84], [-2.16, 6.49, 22.65], [-0.45, 5.2, 44.51], [-8.3, 4.59, 44.25], [-1.7, 0.76, 43.39], [-6.51, 7.38, 44.11], [-8.95, 2.3, 43.31], [-0.4, 6.58, 43.36], [-7.56, 3.57, 43.02], [-1.42, 4.11, 43.45], [-6.1, 4.69, 43.16], [-2.99, 0.26, 43.21], [-3.54, 2.79, 43.12], [-1.15, 2.49, 42.85], [-6.4, 2.26, 43.04], [-6.14, 6.41, 42.89], [-4.83, 2.38, 42.18], [-4.55, 6.54, 42.2], [-0.7, 6.82, 41.7], [-7.36, 6.51, 41.62], [-7.88, 3.84, 41.36], [-5.02, 0.76, 41.61], [-0.2, 0.15, 41.34], [-3.61, 7.88, 41.44], [-1.03, 2.7, 41.18], [-2.33, 6.59, 41.31], [-4.86, 3.47, 40.89], [-0.09, 5.57, 40.79], [-2.69, 0.98, 40.67], [-7.82, 5.36, 40.33], [-1.05, 1.22, 40.05], [-6.2, 5.16, 39.65], [-8.82, 1.54, 39.65], [-4.26, 7.46, 39.73], [-6.58, 2.49, 39.25], [-7.99, 6.86, 39.27], [-5.28, 3.73, 39.11], [-8.61, 4.36, 38.99], [-3.78, 4.76, 39.07], [-1.07, 8.06, 38.93], [-1.54, 2.47, 38.82], [-8.15, 2.75, 38.71], [-4.31, 2.28, 38.65], [-3.9, 6.36, 38.51], [-2.87, 2.25, 37.8], [-2.43, 6.37, 37.7], [-8.13, 6.84, 37.6], [-5.15, 6.63, 37.38], [-5.6, 3.97, 37.32], [-2.97, 0.64, 37.26], [-7.69, 0.21, 37.25], [-1.48, 7.84, 37.19], [-8.36, 2.71, 37.03], [-0.19, 6.64, 36.95], [-2.64, 3.44, 36.66], [-7.43, 5.61, 36.7], [-0.6, 1.01, 36.53], [-5.7, 5.34, 36.19], [-8.44, 1.21, 35.91], [-4.08, 5.14, 35.47], [-6.7, 1.56, 35.5], [-2.13, 7.53, 35.46], [-4.45, 2.49, 35.07], [-5.85, 6.82, 35.08], [-3.16, 3.73, 34.9], [-6.53, 4.34, 34.88], [-1.65, 4.76, 34.87], [-8.45, 8.08, 34.75], [-8.96, 2.47, 34.69], [-6.04, 2.75, 34.52], [-2.2, 2.28, 34.46], [-1.78, 6.36, 34.32], [-0.75, 2.25, 33.62], [-0.31, 6.37, 33.51], [-6.01, 6.84, 33.41], [-3.03, 6.63, 33.19], [-3.48, 3.97, 33.13], [-0.86, 0.64, 33.08], [-5.57, 0.21, 33.06], [-8.87, 7.84, 33.0], [-6.24, 2.71, 32.85], [-7.57, 6.64, 32.77], [-0.52, 3.44, 32.48], [-5.31, 5.61, 32.51], [-7.98, 1.01, 32.34], [-3.59, 5.34, 32.01], [-6.32, 1.21, 31.72], [-1.96, 5.14, 31.28], [-4.58, 1.56, 31.32], [-0.01, 7.53, 31.27], [-2.34, 2.49, 30.89], [-3.73, 6.82, 30.9], [-1.04, 3.73, 30.71], [-4.42, 4.34, 30.69], [-9.03, 4.76, 30.68], [-6.33, 8.08, 30.56], [-6.84, 2.47, 30.5], [-3.92, 2.75, 30.33], [-0.08, 2.28, 30.28], [-9.16, 6.36, 30.13], [-8.13, 2.25, 29.43], [-7.69, 6.37, 29.32], [-3.89, 6.86, 29.24], [-0.91, 6.58, 29.0], [-1.36, 3.93, 28.91], [-8.25, 0.62, 28.88], [-3.4, 0.24, 28.94], [-6.77, 7.82, 28.83], [-4.09, 2.73, 28.66], [-5.44, 6.61, 28.61], [-7.95, 3.42, 28.24], [-3.17, 5.63, 28.35], [-5.87, 1.0, 28.19], [-1.46, 5.31, 27.83], [-4.21, 1.24, 27.65], [-9.41, 5.12, 26.91], [-2.52, 1.51, 27.02], [-7.33, 7.43, 26.99], [-0.32, 2.46, 26.71], [-1.64, 6.93, 26.81], [-8.53, 3.66, 26.32], [-2.37, 4.35, 26.5], [-7.03, 4.68, 26.23], [-4.21, 7.99, 26.58], [-4.75, 2.42, 26.4], [-1.87, 2.78, 26.14], [-7.52, 2.15, 26.09], [-7.04, 6.33, 25.76], [-6.04, 2.17, 25.34], [-5.42, 6.32, 25.11], [-1.61, 7.0, 25.16], [-7.89, 6.71, 24.38], [-8.92, 3.69, 24.62], [-6.11, 0.52, 24.79], [-1.28, 0.37, 24.64], [-4.59, 7.86, 24.93], [-2.04, 2.8, 24.43], [-3.23, 6.87, 24.37], [-5.69, 3.23, 24.14], [-1.12, 5.84, 24.12], [-3.85, 1.1, 24.2], [-2.27, 1.34, 23.34]], "relaxed_positions_A": [[-4.75, 2.74, 6.69], [-3.95, 1.27, 6.88], [-3.87, 4.17, 6.88], [-1.68, 2.78, 6.88], [-2.37, 1.37, 7.77], [-7.12, 4.11, 8.03], [-3.11, 0.09, 9.03], [-0.9, 1.37, 9.03], [-3.11, 2.65, 9.03], [-4.75, 2.74, 9.9], [-2.37, 1.37, 10.36], [-4.02, 4.0, 11.21], [-6.2, 2.74, 11.21], [-4.02, 1.48, 11.21], [-2.37, 4.11, 12.04], [-4.75, 2.74, 12.53], [-3.1, 2.85, 13.37], [-5.67, 4.11, 13.37], [-0.73, 1.26, 13.37], [-2.37, 1.37, 14.2], [-4.75, 0.0, 14.69], [-1.65, 2.63, 15.52], [-3.83, 1.37, 15.52], [-1.65, 0.11, 15.52], [-4.75, 2.74, 16.36], [-2.37, 1.37, 16.84], [-5.48, 1.48, 17.68], [-3.29, 2.74, 17.68], [-5.48, 4.0, 17.68], [-2.38, 4.12, 18.51], [-4.79, 2.76, 19.0], [-4.03, 1.25, 19.84], [-3.8, 4.06, 19.87], [-1.63, 2.8, 19.9], [-2.42, 1.33, 20.52], [-4.87, 8.2, 21.13], [-2.81, 0.09, 22.12], [-0.76, 1.59, 22.5], [-3.12, 2.56, 22.16], [-4.93, 2.8, 22.59], [-7.12, 6.86, 6.69], [-6.32, 5.38, 6.88], [-6.25, 0.06, 6.88], [-4.05, 6.89, 6.88], [-4.75, 5.48, 7.77], [-9.5, 8.23, 8.03], [-5.49, 4.2, 9.03], [-3.27, 5.48, 9.03], [-5.49, 6.76, 9.03], [-7.12, 6.85, 9.9], [-4.75, 5.48, 10.36], [-6.4, 8.11, 11.21], [-8.58, 6.85, 11.21], [-6.4, 5.6, 11.21], [-4.75, 8.23, 12.04], [-7.12, 6.85, 12.53], [-5.48, 6.97, 13.37], [-8.04, 8.23, 13.37], [-3.1, 5.37, 13.37], [-4.75, 5.48, 14.2], [-7.12, 4.11, 14.69], [-4.02, 6.74, 15.52], [-6.2, 5.48, 15.52], [-4.02, 4.22, 15.52], [-7.12, 6.85, 16.36], [-4.75, 5.48, 16.84], [-7.85, 5.6, 17.68], [-5.67, 6.85, 17.68], [-7.85, 8.11, 17.68], [-4.77, 8.22, 18.51], [-7.12, 6.85, 19.01], [-6.34, 5.41, 19.82], [-6.22, 0.01, 19.85], [-3.98, 6.98, 19.95], [-4.73, 5.48, 20.89], [-7.1, 4.15, 21.09], [-5.5, 4.22, 21.88], [-3.23, 5.36, 21.98], [-5.48, 6.89, 22.19], [-7.23, 6.84, 22.65], [-9.5, 2.74, 6.69], [-8.69, 1.27, 6.88], [-8.62, 4.17, 6.88], [-6.43, 2.78, 6.88], [-7.12, 1.37, 7.77], [-2.37, 4.11, 8.03], [-7.86, 0.09, 9.03], [-5.65, 1.37, 9.03], [-7.86, 2.65, 9.03], [-9.5, 2.74, 9.9], [-7.12, 1.37, 10.36], [-8.77, 4.0, 11.21], [-1.45, 2.74, 11.21], [-8.77, 1.48, 11.21], [-7.12, 4.11, 12.04], [-9.5, 2.74, 12.53], [-7.85, 2.85, 13.37], [-0.92, 4.11, 13.37], [-5.48, 1.26, 13.37], [-7.12, 1.37, 14.2], [-9.5, 0.0, 14.69], [-6.4, 2.63, 15.52], [-8.58, 1.37, 15.52], [-6.4, 0.11, 15.52], [0.0, 2.74, 16.36], [-7.12, 1.37, 16.84], [-0.73, 1.48, 17.68], [-8.04, 2.74, 17.68], [-0.73, 4.0, 17.68], [-7.13, 4.12, 18.52], [-9.46, 2.75, 19.02], [-8.79, 1.3, 19.92], [-8.58, 4.14, 19.82], [-6.42, 2.83, 19.82], [-7.14, 1.42, 20.93], [-9.4, -0.01, 21.1], [-7.89, 0.1, 22.01], [-5.58, 1.35, 21.96], [-7.81, 2.77, 22.03], [-9.24, 3.2, 22.92], [-2.37, 6.86, 6.69], [-1.57, 5.38, 6.88], [-1.5, 0.06, 6.88], [-8.8, 6.89, 6.88], [-9.5, 5.48, 7.77], [-4.75, 8.23, 8.03], [-0.74, 4.2, 9.03], [-8.02, 5.48, 9.03], [-0.74, 6.76, 9.03], [-2.37, 6.85, 9.9], [-0.0, 5.48, 10.36], [-1.65, 8.11, 11.21], [-3.83, 6.85, 11.21], [-1.65, 5.6, 11.21], [0.0, 8.23, 12.04], [-2.37, 6.85, 12.53], [-0.73, 6.97, 13.37], [-3.29, 8.23, 13.37], [-7.85, 5.37, 13.37], [0.0, 5.48, 14.2], [-2.37, 4.11, 14.69], [-8.77, 6.74, 15.52], [-1.45, 5.48, 15.52], [-8.77, 4.22, 15.52], [-2.37, 6.85, 16.36], [-9.5, 5.48, 16.84], [-3.1, 5.6, 17.68], [-0.92, 6.85, 17.68], [-3.1, 8.11, 17.68], [-9.48, 8.22, 18.5], [-2.36, 6.82, 19.01], [-1.61, 5.35, 19.81], [-1.45, 0.03, 19.83], [-8.76, 6.97, 19.8], [-9.45, 5.5, 20.81], [-2.32, 4.09, 21.11], [-0.79, 4.25, 21.99], [-7.97, 5.45, 21.94], [-0.68, 6.86, 21.85], [-2.14, 6.49, 22.63], [-0.46, 5.17, 44.51], [-8.31, 4.55, 44.25], [-1.71, 0.73, 43.38], [-6.52, 7.35, 44.11], [-8.96, 2.27, 43.3], [-0.41, 6.55, 43.36], [-7.56, 3.54, 43.01], [-1.43, 4.08, 43.44], [-6.11, 4.66, 43.15], [-3.0, 0.23, 43.21], [-3.55, 2.76, 43.12], [-1.16, 2.46, 42.85], [-6.41, 2.23, 43.04], [-6.15, 6.38, 42.89], [-4.83, 2.35, 42.18], [-4.56, 6.51, 42.2], [-0.71, 6.79, 41.7], [-7.36, 6.48, 41.62], [-7.89, 3.81, 41.36], [-5.03, 0.73, 41.61], [-0.2, 0.12, 41.34], [-3.62, 7.85, 41.44], [-1.03, 2.67, 41.18], [-2.34, 6.56, 41.3], [-4.87, 3.44, 40.89], [-0.1, 5.54, 40.79], [-2.7, 0.95, 40.67], [-7.83, 5.33, 40.32], [-1.06, 1.19, 40.05], [-6.21, 5.13, 39.65], [-8.83, 1.51, 39.65], [-4.27, 7.43, 39.73], [-6.59, 2.46, 39.24], [-8.0, 6.83, 39.27], [-5.29, 3.7, 39.11], [-8.62, 4.33, 38.99], [-3.79, 4.73, 39.07], [-1.08, 8.03, 38.93], [-1.54, 2.44, 38.82], [-8.16, 2.72, 38.7], [-4.32, 2.25, 38.65], [-3.91, 6.33, 38.5], [-2.88, 2.22, 37.8], [-2.43, 6.34, 37.69], [-8.14, 6.81, 37.59], [-5.16, 6.59, 37.38], [-5.6, 3.93, 37.31], [-2.98, 0.61, 37.26], [-7.7, 0.18, 37.25], [-1.49, 7.81, 37.19], [-8.36, 2.67, 37.03], [-0.19, 6.61, 36.95], [-2.65, 3.41, 36.66], [-7.43, 5.58, 36.69], [-0.61, 0.98, 36.53], [-5.71, 5.31, 36.19], [-8.45, 1.18, 35.9], [-4.09, 5.11, 35.47], [-6.7, 1.53, 35.5], [-2.13, 7.5, 35.46], [-4.46, 2.46, 35.07], [-5.85, 6.79, 35.08], [-3.17, 3.7, 34.9], [-6.54, 4.31, 34.88], [-1.66, 4.73, 34.87], [-8.46, 8.05, 34.75], [-8.96, 2.44, 34.69], [-6.04, 2.72, 34.52], [-2.2, 2.25, 34.46], [-1.79, 6.33, 34.31], [-0.76, 2.22, 33.61], [-0.32, 6.34, 33.51], [-6.02, 6.81, 33.41], [-3.04, 6.59, 33.19], [-3.49, 3.93, 33.13], [-0.86, 0.61, 33.07], [-5.58, 0.18, 33.06], [-8.87, 7.81, 33.0], [-6.25, 2.67, 32.84], [-7.58, 6.61, 32.76], [-0.53, 3.41, 32.47], [-5.32, 5.58, 32.51], [-7.99, 0.98, 32.34], [-3.6, 5.31, 32.0], [-6.33, 1.18, 31.72], [-1.97, 5.11, 31.28], [-4.59, 1.53, 31.31], [-0.02, 7.5, 31.27], [-2.34, 2.46, 30.88], [-3.74, 6.79, 30.89], [-1.05, 3.7, 30.71], [-4.43, 4.31, 30.69], [-9.04, 4.73, 30.68], [-6.34, 8.05, 30.56], [-6.85, 2.44, 30.5], [-3.93, 2.72, 30.33], [-0.09, 2.25, 30.27], [-9.17, 6.33, 30.13], [-8.14, 2.22, 29.42], [-7.7, 6.34, 29.32], [-3.91, 6.83, 29.24], [-0.92, 6.56, 29.02], [-1.38, 3.92, 28.93], [-8.27, 0.59, 28.89], [-3.43, 0.22, 28.95], [-6.78, 7.78, 28.8], [-4.13, 2.71, 28.67], [-5.46, 6.58, 28.61], [-7.95, 3.37, 28.24], [-3.19, 5.61, 28.36], [-5.88, 0.96, 28.2], [-1.47, 5.29, 27.83], [-4.21, 1.21, 27.64], [-9.41, 5.1, 26.96], [-2.52, 1.53, 27.08], [-7.35, 7.4, 27.01], [-0.32, 2.46, 26.72], [-1.64, 6.89, 26.81], [-8.54, 3.65, 26.3], [-2.37, 4.35, 26.53], [-7.04, 4.68, 26.23], [-4.2, 7.99, 26.57], [-4.77, 2.4, 26.41], [-1.88, 2.77, 26.15], [-7.52, 2.16, 26.09], [-7.04, 6.32, 25.75], [-6.04, 2.16, 25.32], [-5.41, 6.28, 25.16], [-1.61, 7.01, 25.16], [-7.89, 6.72, 24.39], [-8.94, 3.68, 24.62], [-6.11, 0.49, 24.8], [-1.32, 0.39, 24.69], [-4.57, 7.82, 24.9], [-2.11, 2.81, 24.47], [-3.22, 6.82, 24.36], [-5.68, 3.24, 24.15], [-1.08, 5.86, 24.12], [-3.87, 1.07, 24.19], [-2.28, 1.36, 23.33]], "largest_force_eV_per_A": 0.234}, "notes_on_the_results": {"warnings": ["As₂O₅'s bare levels, and so the dipole, are those of its partly filled plane, and may be far from a real surface's. So may the line-up, where the crystals hardly bond."]}, "run_times": ["structure search with the learned potential PET-MAD and D3 (300 atoms): 1,058 s on 16 vCPUs (Intel Xeon).", "r²SCAN+rVV10 potentials and edges of a bulk crystal in our DFT code, 2 runs (10 to 28 atoms): 8 to 23 s each on 16 vCPUs (AMD EPYC, Intel Xeon).", "HSE06 band edges of a bulk crystal in our DFT code (10 atoms): 20 s on 16 vCPUs (Intel Xeon).", "HSE06 band edges of a bulk crystal in our DFT code (28 atoms): 14 s on 60 vCPUs (AMD EPYC).", "r²SCAN+rVV10 relaxation of a slab in our DFT code, 3 runs (140 to 300 atoms): 64 to 917 s each on 16 vCPUs (AMD EPYC).", "r²SCAN+rVV10 single point of a slab in our DFT code, 3 runs (140 to 300 atoms): 66 to 308 s each on 16 vCPUs (AMD EPYC)."]}